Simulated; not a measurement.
{"property": "wetting of a surface by a metal: the energies of its first pseudomorphic layers", "metal": "Re", "substrate": "Mo(100)", "series": ["Whole layers on Mo(100), by the metal", "Whole layers of Re, by the substrate"], "slab": "The slab was cut from the bulk crystal, and its lowest 2 atoms are held. Its cell has 10 atoms.", "method": "Plane-wave PAW DFT, with a dipole correction, a 15×15 k-mesh and 0.15 eV of Gaussian smearing, from which the energies are extrapolated to none. r²SCAN+rVV10 (cutoff 450 eV) chose the structures. PBEsol (420 eV), rev-vdW-DF2 (420 eV) and RPBE (420 eV) relaxed those again wherever they give a value, with no wider search. Each of these has its own lattice constant. In the DFT code each final energy had a search for lower electronic states with collinear spins, which doesn't try every magnetic order. There is no spin–orbit, zero-point or thermal term, and no vibrations were calculated. The free atom is in each method's lowest state, which needn't be the real atom's.", "search": "Each layer has one atom in the face's smallest cell. It was relaxed from each deep hollow of the best stack so far. Each method then relaxed the best again from a shifted start with no symmetry, while the other places may be saddles. The buried layer began as the first, with its atom and the substrate's top one swapped. The face's smallest cell allows nothing with a longer period, such as a slightly denser or looser layer, a dislocation, a ripple, or an alloy or antiferromagnetic order within a layer, any of which could lie lower. The clean face is unreconstructed too, which favours wetting where the real one reconstructs.", "definitions": "A layer's energy is the best stack's with it less the best without it, for each atom, over the unstrained bulk metal. If the first is negative, a whole layer is lower than large islands on this bare surface, so the metal wets it in equilibrium. If it's positive, this pseudomorphic layer alone doesn't wet.", "known_errors": "This method missed our own mark against measurements. In r²SCAN+rVV10 the first layer's sign gave the observed growth in 29 of 35 pairs, and wrongly said 'wets' in 1 and 'does not wet' in 5, while guessing that metals alone are wetted gets 29. Most of the latter misses are cobalt's. Real growth needn't be in equilibrium, and no nitride or carbide was among those pairs. On twelve of their own faces, metals' layers, which should be zero, were within 0.04 eV of it (about 1% of their cohesive energies). The smallest cell can hold a layer that isn't stable. Growing a stack layer by layer can miss a lower one. ", "doubts": ["Some of these results are doubtful; see the notes after them."], "layers'_energies_over_the_bulk_metal_eV": {"layer 1": {"r²SCAN+rVV10": 0.1, "PBEsol": 0.13, "rev-vdW-DF2": 0.09, "RPBE": 0.1}, "layer 2": {"r²SCAN+rVV10": 0.2, "PBEsol": 0.26, "rev-vdW-DF2": 0.25, "RPBE": 0.22}, "layer 3": {"r²SCAN+rVV10": 0.29, "PBEsol": 0.33, "rev-vdW-DF2": 0.33, "RPBE": 0.3}}, "agreement_on_the_sign": {"layer 1": "all 4 methods agree", "layer 2": "all 4 methods agree", "layer 3": "all 4 methods agree"}, "first_layer's_change_of_the_surface_energy_J_per_m2": {"r²SCAN+rVV10": 0.16, "PBEsol": 0.21, "rev-vdW-DF2": 0.15, "RPBE": 0.16}, "first_layer's_binding_against_free_atoms_eV": {"r²SCAN+rVV10": 7.86, "PBEsol": 8.66, "rev-vdW-DF2": 7.99, "RPBE": 6.95}, "first_layer_buried_under_the_substrate's_top_layer_over_lying_on_it_eV": {"r²SCAN+rVV10": -0.14, "PBEsol": -0.12, "rev-vdW-DF2": -0.09, "RPBE": -0.11}, "free_atom's_unpaired_electrons": {"r²SCAN+rVV10": 5.0, "PBEsol": 5.0, "rev-vdW-DF2": 5.0, "RPBE": 5.0}, "bulk_metal_cohesive_energy_eV": {"r²SCAN+rVV10": 7.96, "PBEsol": 8.79, "rev-vdW-DF2": 8.08, "RPBE": 7.04}, "in_r²SCAN+rVV10": {"surface_cell_ang": [[3.143, 0.0], [0.0, 3.143]], "bulk_metal": "hcp, with a = 2.752 Å and c = 4.453 Å", "principal_strains_of_the_layers_percent": {"against bcc (100) at the same volume per atom": [2.1, 2.1]}, "clean_slab": {"work_function_eV": 3.92}, "with 1 layer": {"neighbours_beneath_from_the_first_layer_up": ["4 Mo at 2.57 Å and 1 Mo at 2.96 Å, and straight above Mo at a depth of 2.96 Å"], "bader_charges_from_the_first_layer_up_e": [-0.52], "Hirshfeld_moments_from_the_first_layer_up_muB": [0.01], "top_layer's_d_band_centre_within_-10_to_8_eV_of_the_Fermi_level_eV": -0.59, "work_function_eV": 4.36, "atoms_ang": ["Mo 0.000 0.000 2.000", "Mo 1.572 1.572 3.572", "Mo 0.000 0.000 5.117", "Mo 1.572 1.572 6.705", "Mo 0.000 0.000 8.264", "Mo 1.572 1.572 9.854", "Mo 0.001 0.001 11.399", "Mo 1.572 1.572 13.020", "Mo 0.001 0.001 14.525", "Mo 1.572 1.572 16.201", "Re 3.144 3.144 17.486"]}, "with 2 layers": {"neighbours_beneath_from_the_first_layer_up": ["4 Mo at 2.79 Å and 1 Mo at 3.18 Å, and straight above Mo at a depth of 3.18 Å", "4 Re at 2.54 Å and 1 Mo at 2.93 Å, and straight above Mo at a depth of 2.93 Å"], "bader_charges_from_the_first_layer_up_e": [-0.11, -0.19], "Hirshfeld_moments_from_the_first_layer_up_muB": [0.0, 0.0], "top_layer's_d_band_centre_within_-10_to_8_eV_of_the_Fermi_level_eV": -0.96, "work_function_eV": 4.46, "atoms_ang": ["Mo 0.000 0.000 2.000", "Mo 1.572 1.572 3.572", "Mo 0.000 0.000 5.138", "Mo 1.571 1.571 6.696", "Mo -0.001 -0.001 8.290", "Mo 1.571 1.571 9.831", "Mo -0.001 -0.001 11.439", "Mo 1.571 1.571 12.974", "Mo -0.001 -0.001 14.600", "Mo 1.571 1.571 16.091", "Re 3.142 3.142 17.783", "Re 4.714 4.714 19.022"]}, "with 3 layers": {"neighbours_beneath_from_the_first_layer_up": ["4 Mo at 2.67 Å and 1 Mo at 3.10 Å, and straight above Mo at a depth of 3.10 Å", "4 Re at 2.79 Å and 1 Mo at 3.17 Å, and straight above Mo at a depth of 3.17 Å", "1 Re at 2.52 Å, 3 Re at 2.53 Å and 1 Re at 2.88 Å, and straight above Re at a depth of 2.88 Å"], "bader_charges_from_the_first_layer_up_e": [-0.36, 0.1, -0.14], "Hirshfeld_moments_from_the_first_layer_up_muB": [-0.02, 0.0, -0.01], "top_layer's_d_band_centre_within_-10_to_8_eV_of_the_Fermi_level_eV": -1.13, "work_function_eV": 4.3, "atoms_ang": ["Mo 0.000 0.000 2.000", "Mo 1.572 1.572 3.572", "Mo 0.000 0.000 5.119", "Mo 1.572 1.572 6.706", "Mo 0.001 0.001 8.266", "Mo 1.573 1.573 9.851", "Mo 0.001 0.001 11.403", "Mo 1.573 1.573 13.003", "Mo 0.002 0.002 14.531", "Mo 1.573 1.573 16.149", "Re 3.145 3.145 17.634", "Re 4.717 4.717 19.320", "Re 6.288 6.288 20.518"]}, "with the buried layer": {"top_atoms_ang": ["Mo 1.571 1.571 13.015", "Mo 0.000 0.000 14.521", "Re 1.572 1.572 16.177", "Mo 3.143 3.143 17.502"]}}, "notes_on_the_results": {"doubts": ["The clean slab is magnetic in r²SCAN+rVV10, which may be an artefact, and the energies there include whatever of that magnetism the metal quenches."]}, "run_times": ["r²SCAN+rVV10 relaxation of a bulk metal in the DFT code, 2 runs (1 to 2 atoms): 9 to 15 s each on 8 vCPUs (AMD EPYC).", "r²SCAN+rVV10 relaxation of a clean slab (10 atoms): 305 s on 16 vCPUs (AMD EPYC).", "r²SCAN+rVV10 relaxation of whole layers, with the search for lower states, in the DFT code, 4 runs (11 to 13 atoms): 418 to 538 s each on 8 vCPUs (AMD EPYC).", "r²SCAN+rVV10 relaxation of whole layers from a shifted start, with no symmetry, in the DFT code, 8 runs (11 to 13 atoms): 232 to 395 s each on 8 vCPUs (AMD EPYC, Intel Xeon).", "PBEsol relaxation of a bulk metal in the DFT code, 2 runs (1 to 2 atoms): 7 to 9 s each on 8 vCPUs (AMD EPYC).", "PBEsol relaxation of a clean slab (10 atoms): 18 s on 16 vCPUs (AMD EPYC).", "PBEsol relaxation of whole layers, with the search for lower states, in the DFT code, 4 runs (11 to 13 atoms): 89 to 187 s each on 8 vCPUs (AMD EPYC).", "PBEsol relaxation of whole layers from a shifted start, with no symmetry, in the DFT code, 4 runs (11 to 13 atoms): 47 to 117 s each on 8 vCPUs (AMD EPYC).", "rev-vdW-DF2 relaxation of a bulk metal in the DFT code, 2 runs (1 to 2 atoms): 7 to 11 s each on 8 vCPUs (AMD EPYC).", "rev-vdW-DF2 relaxation of a clean slab (10 atoms): 24 s on 16 vCPUs (AMD EPYC).", "rev-vdW-DF2 relaxation of whole layers, with the search for lower states, in the DFT code, 4 runs (11 to 13 atoms): 119 to 207 s each on 8 vCPUs (AMD EPYC).", "rev-vdW-DF2 relaxation of whole layers from a shifted start, with no symmetry, in the DFT code, 4 runs (11 to 13 atoms): 74 to 114 s each on 8 vCPUs (AMD EPYC).", "RPBE relaxation of a bulk metal in the DFT code, 2 runs (1 to 2 atoms): 7 to 8 s each on 8 vCPUs (AMD EPYC).", "RPBE relaxation of a clean slab (10 atoms): 20 s on 16 vCPUs (AMD EPYC).", "RPBE relaxation of whole layers, with the search for lower states, in the DFT code, 4 runs (11 to 13 atoms): 178 to 232 s each on 8 vCPUs (AMD EPYC).", "RPBE relaxation of whole layers from a shifted start, with no symmetry, in the DFT code, 4 runs (11 to 13 atoms): 65 to 113 s each on 8 vCPUs (AMD EPYC).", "r²SCAN+rVV10 single point of a clean slab, with the search for lower states, in the DFT code (10 atoms): 146 s on 16 vCPUs (AMD EPYC).", "r²SCAN+rVV10 states of a free atom in the DFT code (1 atoms): 34 s on 8 vCPUs (AMD EPYC).", "PBEsol single point of a clean slab, with the search for lower states, in the DFT code (10 atoms): 52 s on 16 vCPUs (AMD EPYC).", "PBEsol states of a free atom in the DFT code (1 atoms): 11 s on 8 vCPUs (AMD EPYC).", "rev-vdW-DF2 single point of a clean slab, with the search for lower states, in the DFT code (10 atoms): 54 s on 16 vCPUs (AMD EPYC).", "rev-vdW-DF2 states of a free atom in the DFT code (1 atoms): 17 s on 8 vCPUs (AMD EPYC).", "RPBE single point of a clean slab, with the search for lower states, in the DFT code (10 atoms): 62 s on 16 vCPUs (AMD EPYC).", "RPBE states of a free atom in the DFT code (1 atoms): 10 s on 8 vCPUs (AMD EPYC)."]}